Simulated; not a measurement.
{"formula": "Fr2SnP2", "space_group": "Ibam", "property": "electric field gradients and quadrupole couplings", "method": {"name": "r²SCAN+rVV10", "program": "dft", "known_error": "In our tests on 74 crystals, 83 quadrupole couplings of various elements lay typically 10% from the measured ones, and within 25% four times in five, though small ones can be far off."}, "notes": ["The gradients are for atoms at rest. Vzz is the tensor's principal value of largest size.", "Spin–orbit coupling is left out, which can move the gradients at and beside Sn. In our tests it moved some heavy elements' by next to nothing, and Bi's in Bi₂Se₃ by over half.", "We haven't compared a gradient at Fr with measurement, so the known error doesn't cover it.", "The remaining notes are on the crystal's structure and ground state.", "Nearly all the compounds of Fr from which the hull is built are copies of like elements' compounds, so a missing competing phase is likelier than usual.", "The gap in r²SCAN+rVV10 is typically 20 to 30% too narrow, by our tests."], "caution": "Some of these results are doubtful; see the notes after them.", "structure": {"cell": {"a": 7.689, "b": 14.634, "c": 6.767}, "sites": [["Fr", "8j", 0.1569, 0.3494, 0], ["Sn", "4a", 0, 0, 0.25], ["P", "8j", 0.1711, 0.0938, 0]], "relaxed_in": "r²SCAN+rVV10", "starting_structure": "a guess, made by putting other elements into another crystal's structure, with its cell estimated from like compounds, by learned potentials and a fit to DFT's volumes"}, "values": {"sites": {"Fr": {"Vzz_1e21_V_per_m2": -15.8, "asymmetry": 1.0}, "Sn": {"Vzz_1e21_V_per_m2": -2.22, "asymmetry": 0.0}, "P": {"Vzz_1e21_V_per_m2": -8.13, "asymmetry": 0.7}}}, "ground_state": {"method": "r²SCAN+rVV10", "program": "dft", "energy_above_hull_meV_per_atom": 10, "magnetic_order": "none"}, "notes_on_the_results": {"notes": ["Where the asymmetry is near 1, Vzz's sign and axis say little."]}, "run_times": {"this_property": ["r²SCAN+rVV10 single point with electric field gradients (10 atoms, 120 k-points): 32 s on 4 vCPUs (Intel Xeon)."]}}